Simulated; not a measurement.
{"subject": "Diffusion of H as an interstitial, at charge +1, along the Σ19 (331)[1-10] symmetric tilt boundary of Si (diamond)", "series": ["Interstitials diffusing along the Σ19 (331)[1-10] symmetric tilt boundary of Si (diamond), in which the moving element or its charge changes", "Diffusion of H as an interstitial, at charge +1, along grain boundaries of Si (diamond), in which the boundary changes"], "method": "Plane-wave PAW r²SCAN, at a cutoff of 510 eV, with no spin–orbit coupling, zero-point energy, tunnelling or entropy. The periodic cell has 156 sites and one defect, 10.2 Å from its images. Its size is fixed, as are the atoms at its second boundary, 16.3 Å away. The perfect crystal's cell has 216 sites, and meshes that are about as dense. A learned potential proposed the defect's forms and the hops between them, some of several atoms at once, within about 4.5 Å of the boundary. An optimiser of ours then relaxed on r²SCAN's forces the forms that might be lowest, and the forms and saddles of the lowest routes, aiming at 0.03 eV/Å, on 5 k-points and with a Gaussian smearing of 0.01 eV. Those runs had no spin. Each relaxed hop was traced from end to end, in steps that move no atom by more than about 0.7 Å, so a short one may have no points but its ends and its top. No frequencies were calculated. Each energy is a single point on 5 k-points, with a search for lower electronic states, extrapolated from a smearing of 0.01 eV. In the hybrids that search is the program's lighter one. The other methods are such single points on r²SCAN's deciding structures, on 5 k-points, scaled to their own volume of Si: HSE06 (480 eV, lengths × 0.999), DD-PBE0 (480 eV, lengths × 1.0024) and PBEsol (480 eV, lengths × 0.9978). Lengths, charges and moments are r²SCAN's. DD-PBE0 is a dielectric-dependent hybrid, whose share of exact exchange, 0.085, is one over r²SCAN's electronic permittivity of the host. The cell's charge is fixed, on a uniform background, with no correction for its images. Levels are means over the k-points, counted from the perfect crystal's valence edge. One with little share near the defect is the host's. The cell's charge bends the bands, and so shifts them by tenths of an eV or more. A route is a chain of hops that carries H on without end, at least partly along the named direction, and its migration barrier is its highest point over that defect's lowest form. Each migration barrier counts from the lowest state in its own cell, so where the boundary binds the mover it can have a higher one than the crystal and still carry more.", "known_errors": "In random cases with a gap, a second search, twice as hard and on another potential, changed the easiest direction's value by 0.14 eV on average (10% of the mean value), and by over 0.1 eV in 2 of 12, and the other direction's by 0.05 eV on average (3% of the mean value), and by over 0.1 eV in 1 of 10. In tests, mostly of metals' grain boundaries, a new search in a cell of about twice the area changed the easiest direction's value by 0.15 eV on average (8% of the mean value), and by over 0.1 eV in 7 of 12, and the other direction's by 0.13 eV on average (6% of the mean value), and by over 0.1 eV in 3 of 11. One ordered boundary or interface at 0 K isn't a real one, which is more disordered and has many routes.", "lab_check": "Too few measurements could be compared to pass or fail our migration barriers in semiconductors. The mean error of r²SCAN was 1.39 eV for 5 activation energies of guests in polycrystalline Si, two of them of one guest (51% of their size, with 4 of ours too low). A dopant's measured one includes the cost of forming the defect that carries it, which a migration barrier doesn't. Counted instead from the dopant on its site, as we did only afterwards, As's two values are 30 and 33% too low.", "clean_boundary": {"method": "r²SCAN", "crystal": "diamond", "sigma": 19, "disorientation_deg": 26.53, "energy_J_m2": 0.342, "excess_volume_A": 0.04, "work_of_separation_J_m2": 3.09, "roomiest_hole_radius_A": 2.69, "roomiest_hole_radius_in_the_bulk_A": 2.36, "repeat_in_coincidence_cells": 1, "found_by": "A search of 798 trials on interatomic potentials, ranked by the learned PET-MAD, varied the grains' slide, the boundary's number of atoms and its repeat, at the crystal's composition. r²SCAN relaxed the lowest candidates, and this is the lowest of those that ended soundly, or the simplest that ties with it."}, "gap_of_the_perfect_crystal_eV": {"r²SCAN": 0.77, "HSE06": 1.14, "DD-PBE0": 0.99, "PBEsol": 0.47}, "in_the_perfect_crystal": [{"defect": "H as an interstitial", "searched": {"PET-MAD": {"starts": 51, "forms": 2, "paths": 15}, "r²SCAN": {"forms": 1, "paths": 1, "further_tops_looked_at": 2}}, "forms": [{"form": "A", "H": {"neighbours_A": {"Si": [1.58, 1.59]}, "next_atom_beyond_those_A": 3.04, "Voronoi_volume_A3": 18.4, "Bader_charge_e": -0.77}, "levels": {"r²SCAN": {"highest_filled": {"eV": -0.17, "share_near_the_defect": 0.02}, "lowest_empty": {"eV": 0.74, "share_near_the_defect": 0.39}}, "HSE06": {"highest_filled": {"eV": -0.17, "share_near_the_defect": 0.02}, "lowest_empty": {"eV": 1.13, "share_near_the_defect": 0.36}}}, "over_the_lowest_form_eV": {"r²SCAN": 0.0}}], "main_hops": [{"hop": 1, "between_forms": ["A", "A"], "atoms_that_move_A": [["H", 1.96]], "H_at_the_top": {"neighbours_A": {"Si": [1.57, 1.99, 1.99]}, "next_atom_beyond_those_A": 3.03, "Voronoi_volume_A3": 14.7, "Bader_charge_e": -0.7}, "levels": {"r²SCAN": {"highest_filled": {"eV": -0.17, "share_near_the_defect": 0.04}, "lowest_empty": {"eV": 0.72, "share_near_the_defect": 0.47}}, "HSE06": {"highest_filled": {"eV": -0.17, "share_near_the_defect": 0.04}, "lowest_empty": {"eV": 1.1, "share_near_the_defect": 0.45}}}, "top_over_its_two_ends_eV": {"r²SCAN": [0.48, 0.48]}, "top_over_the_lowest_form_eV": {"r²SCAN": 0.48}}], "lowest_route_in_any_direction": {"hops_in_a_repeat": 2, "repeat_A": 3.85, "highest_hop": 1, "migration_barrier_eV": {"r²SCAN": 0.48, "HSE06": 0.5, "DD-PBE0": 0.46, "PBEsol": 0.31}}}], "at_the_boundary": [{"defect": "H as an interstitial", "searched": {"PET-MAD": {"starts": 109, "forms": 28, "paths": 167}, "r²SCAN": {"forms": 15, "paths": 9, "further_tops_looked_at": 27}}, "forms": [{"form": "A", "H": {"height_A": 0.0, "neighbours_A": {"Si": [1.65, 1.65]}, "next_atom_beyond_those_A": 2.96, "Voronoi_volume_A3": 20.1}, "levels": {"r²SCAN": {"highest_filled": {"eV": -0.31, "share_near_the_defect": 0.01}, "lowest_empty": {"eV": 0.87, "share_near_the_defect": 0.13}}, "HSE06": {"highest_filled": {"eV": -0.3, "share_near_the_defect": 0.01}, "lowest_empty": {"eV": 1.23, "share_near_the_defect": 0.09}}}, "over_the_lowest_form_eV": {"r²SCAN": 0.0}}, {"form": "B", "H": {"height_A": 0.9, "neighbours_A": {"Si": [1.64, 1.67]}, "next_atom_beyond_those_A": 3.02, "Voronoi_volume_A3": 20.7}, "levels": {"r²SCAN": {"highest_filled": {"eV": -0.3, "share_near_the_defect": 0.01}, "lowest_empty": {"eV": 0.54, "share_near_the_defect": 0.46}}}, "over_the_lowest_form_eV": {"r²SCAN": 0.07}}, {"form": "C", "H": {"height_A": 2.86, "neighbours_A": {"Si": [1.63, 1.63]}, "next_atom_beyond_those_A": 3.01, "Voronoi_volume_A3": 18.3}, "levels": {"r²SCAN": {"highest_filled": {"eV": -0.27, "share_near_the_defect": 0.01}, "lowest_empty": {"eV": 0.53, "share_near_the_defect": 0.49}}}, "over_the_lowest_form_eV": {"r²SCAN": 0.18}}, {"form": "D", "H": {"height_A": 1.71, "neighbours_A": {"Si": [1.59, 1.6]}, "next_atom_beyond_those_A": 2.84, "Voronoi_volume_A3": 16.9}, "levels": {"r²SCAN": {"highest_filled": {"eV": -0.3, "share_near_the_defect": 0.01}, "lowest_empty": {"eV": 0.66, "share_near_the_defect": 0.4}}}, "over_the_lowest_form_eV": {"r²SCAN": 0.27}}, {"form": "E", "H": {"height_A": 4.82, "neighbours_A": {"Si": [1.6, 1.61]}, "next_atom_beyond_those_A": 2.89, "Voronoi_volume_A3": 17.3}, "levels": {"r²SCAN": {"highest_filled": {"eV": -0.27, "share_near_the_defect": 0.01}, "lowest_empty": {"eV": 0.66, "share_near_the_defect": 0.39}}}, "over_the_lowest_form_eV": {"r²SCAN": 0.29}}, {"form": "F", "H": {"height_A": 1.34, "neighbours_A": {"Si": [1.58, 1.64]}, "next_atom_beyond_those_A": 2.88, "Voronoi_volume_A3": 19.0}, "levels": {"r²SCAN": {"highest_filled": {"eV": -0.3, "share_near_the_defect": 0.01}, "lowest_empty": {"eV": 0.73, "share_near_the_defect": 0.27}}}, "over_the_lowest_form_eV": {"r²SCAN": 0.4}}, {"form": "G", "H": {"height_A": 4.04, "neighbours_A": {"Si": [1.58, 1.58]}, "next_atom_beyond_those_A": 2.89, "Voronoi_volume_A3": 17.6}, "levels": {"r²SCAN": {"highest_filled": {"eV": -0.29, "share_near_the_defect": 0.01}, "lowest_empty": {"eV": 0.67, "share_near_the_defect": 0.38}}}, "over_the_lowest_form_eV": {"r²SCAN": 0.42}}, {"form": "H", "H": {"height_A": 2.4, "neighbours_A": {"Si": [1.58, 1.58]}, "next_atom_beyond_those_A": 3.01, "Voronoi_volume_A3": 18.8}, "levels": {"r²SCAN": {"highest_filled": {"eV": -0.29, "share_near_the_defect": 0.01}, "lowest_empty": {"eV": 0.67, "share_near_the_defect": 0.42}}}, "over_the_lowest_form_eV": {"r²SCAN": 0.42}}, {"form": "I", "H": {"height_A": 2.95, "neighbours_A": {"Si": [1.57, 1.58]}, "next_atom_beyond_those_A": 2.45, "Voronoi_volume_A3": 15.4}, "levels": {"r²SCAN": {"highest_filled": {"eV": -0.3, "share_near_the_defect": 0.01}, "lowest_empty": {"eV": 0.78, "share_near_the_defect": 0.19}}}, "over_the_lowest_form_eV": {"r²SCAN": 0.56}}], "main_hops": [{"hop": 1, "between_forms": ["D", "D"], "atoms_that_move_A": [["H", 1.69]], "H_at_the_top": {"height_A": 1.81, "neighbours_A": {"Si": [1.57, 1.99, 2.0]}, "next_atom_beyond_those_A": 2.9, "Voronoi_volume_A3": 14.3}, "levels": {"r²SCAN": {"highest_filled": {"eV": -0.3, "share_near_the_defect": 0.02}, "lowest_empty": {"eV": 0.65, "share_near_the_defect": 0.51}}}, "top_over_its_two_ends_eV": {"r²SCAN": [0.36, 0.36]}, "top_over_the_lowest_form_eV": {"r²SCAN": 0.63}}, {"hop": 2, "between_forms": ["I", "D"], "atoms_that_move_A": [["H", 1.68]], "H_at_the_top": {"height_A": 2.62, "neighbours_A": {"Si": [1.57, 1.91, 2.07]}, "next_atom_beyond_those_A": 2.88, "Voronoi_volume_A3": 14.2}, "levels": {"r²SCAN": {"highest_filled": {"eV": -0.3, "share_near_the_defect": 0.01}, "lowest_empty": {"eV": 0.69, "share_near_the_defect": 0.45}}, "HSE06": {"highest_filled": {"eV": -0.29, "share_near_the_defect": 0.01}, "lowest_empty": {"eV": 1.05, "share_near_the_defect": 0.44}}}, "top_over_its_two_ends_eV": {"r²SCAN": [0.15, 0.45]}, "top_over_the_lowest_form_eV": {"r²SCAN": 0.71}}, {"hop": 3, "between_forms": ["F", "H"], "atoms_that_move_A": [["H", 1.88]], "H_at_the_top": {"height_A": 1.56, "neighbours_A": {"Si": [1.58, 1.95, 2.01]}, "next_atom_beyond_those_A": 3.08, "Voronoi_volume_A3": 17.0}, "levels": {"r²SCAN": {"highest_filled": {"eV": -0.3, "share_near_the_defect": 0.01}, "lowest_empty": {"eV": 0.59, "share_near_the_defect": 0.52}}}, "top_over_its_two_ends_eV": {"r²SCAN": [0.43, 0.41]}, "top_over_the_lowest_form_eV": {"r²SCAN": 0.83}}, {"hop": 4, "between_forms": ["E", "C"], "atoms_that_move_A": [["H", 1.96]], "H_at_the_top": {"height_A": 4.08, "neighbours_A": {"Si": [1.56, 1.98, 2.17]}, "next_atom_beyond_those_A": 2.92, "Voronoi_volume_A3": 15.0}, "levels": {"r²SCAN": {"highest_filled": {"eV": -0.29, "share_near_the_defect": 0.01}, "lowest_empty": {"eV": 0.42, "share_near_the_defect": 0.55}}}, "top_over_its_two_ends_eV": {"r²SCAN": [0.56, 0.67]}, "top_over_the_lowest_form_eV": {"r²SCAN": 0.85}}, {"hop": 5, "between_forms": ["E", "G"], "atoms_that_move_A": [["H", 2.04]], "H_at_the_top": {"height_A": 4.9, "neighbours_A": {"Si": [1.58, 1.93, 1.96]}, "next_atom_beyond_those_A": 2.97, "Voronoi_volume_A3": 14.5}, "levels": {"r²SCAN": {"highest_filled": {"eV": -0.27, "share_near_the_defect": 0.01}, "lowest_empty": {"eV": 0.65, "share_near_the_defect": 0.47}}, "HSE06": {"highest_filled": {"eV": -0.26, "share_near_the_defect": 0.01}, "lowest_empty": {"eV": 1.03, "share_near_the_defect": 0.45}}}, "top_over_its_two_ends_eV": {"r²SCAN": [0.56, 0.44]}, "top_over_the_lowest_form_eV": {"r²SCAN": 0.85}}, {"hop": 6, "between_forms": ["H", "C"], "atoms_that_move_A": [["H", 1.98]], "H_at_the_top": {"height_A": 3.19, "neighbours_A": {"Si": [1.58, 1.95, 1.97]}, "next_atom_beyond_those_A": 3.02, "Voronoi_volume_A3": 14.8}, "levels": {"r²SCAN": {"highest_filled": {"eV": -0.3, "share_near_the_defect": 0.01}, "lowest_empty": {"eV": 0.59, "share_near_the_defect": 0.51}}, "HSE06": {"highest_filled": {"eV": -0.28, "share_near_the_defect": 0.01}, "lowest_empty": {"eV": 0.97, "share_near_the_defect": 0.5}}}, "top_over_its_two_ends_eV": {"r²SCAN": [0.47, 0.71]}, "top_over_the_lowest_form_eV": {"r²SCAN": 0.89}}], "lowest_route_along_[1-10]": {"hops_in_a_repeat": 3, "repeat_A": {"[1-10]": 3.85, "[11-6]": 0.0}, "highest_hop": 2, "migration_barrier_eV": {"r²SCAN": 0.71, "HSE06": 0.75, "DD-PBE0": 0.68, "PBEsol": 0.55}}, "lowest_route_along_[11-6]": {"hops_in_a_repeat": 7, "repeat_A": {"[1-10]": 5.78, "[11-6]": 8.39}, "highest_hop": 6, "migration_barrier_eV": {"r²SCAN": 0.89, "HSE06": 0.93, "DD-PBE0": 0.86, "PBEsol": 0.75}}}], "result": {"in the perfect crystal": {"migration_barrier_eV": {"r²SCAN": 0.48, "HSE06": 0.5, "DD-PBE0": 0.46, "PBEsol": 0.31}}, "along [1-10]": {"migration_barrier_eV": {"r²SCAN": 0.71, "HSE06": 0.75, "DD-PBE0": 0.68, "PBEsol": 0.55}}, "along [11-6]": {"migration_barrier_eV": {"r²SCAN": 0.89, "HSE06": 0.93, "DD-PBE0": 0.86, "PBEsol": 0.75}}, "easiest_direction_less_the_perfect_crystal_eV": {"r²SCAN": 0.23, "HSE06": 0.25, "DD-PBE0": 0.23, "PBEsol": 0.24}, "agreement": "The methods agree on the sign. In r²SCAN, HSE06, DD-PBE0 and PBEsol the migration barrier is higher along the boundary. They span 0.02 eV, or 8% of the largest. A charged cell gives no segregation energy, so this doesn't say whether the boundary carries more or less than the crystal. A barrier can be higher only because the defect is bound.", "log10_rates": {"about": "The common logarithm of (kT/h) exp(−E/kT), per second, with that migration barrier as E. The prefactor is assumed, and entropies and correlation are left out, so it may be off by a few powers of ten. It's for a defect that is already there.", "at_400_C": {"easiest direction": {"r²SCAN": 7.8, "HSE06": 7.5, "DD-PBE0": 8.1, "PBEsol": 9.0, "spread": 1.5}, "perfect crystal": {"r²SCAN": 9.6, "HSE06": 9.4, "DD-PBE0": 9.7, "PBEsol": 10.8, "spread": 1.4}}, "at_1000_C": {"easiest direction": {"r²SCAN": 10.6, "HSE06": 10.5, "DD-PBE0": 10.7, "PBEsol": 11.2, "spread": 0.7}, "perfect crystal": {"r²SCAN": 11.5, "HSE06": 11.4, "DD-PBE0": 11.6, "PBEsol": 12.2, "spread": 0.8}}}}, "structures": {"of": "H as an interstitial, at the boundary, relaxed in r²SCAN", "cell_A": [[5.7745, 8.3901, 0.0], [-5.7745, 8.3901, 0.0], [0.0, 0.0, 32.5489]], "boundary_at_z_A": 16.27, "symbols": "Si Si Si Si Si Si Si Si Si Si Si Si Si Si Si Si Si Si Si Si Si Si Si Si Si Si Si Si Si Si Si Si Si Si Si Si Si Si Si Si Si Si Si Si Si Si Si Si Si Si Si Si Si Si Si Si Si Si Si Si Si Si Si Si Si Si Si Si Si Si Si Si Si Si Si Si Si Si Si Si Si Si Si Si Si Si Si Si Si Si Si Si Si Si Si Si Si Si Si Si Si Si Si Si Si Si Si Si Si Si Si Si Si Si Si Si Si Si Si Si Si Si Si Si Si Si Si Si Si Si Si Si Si Si Si Si Si Si Si Si Si Si Si Si Si Si Si Si Si Si Si Si Si Si Si Si H", "lowest_form_A": [[1.92, 5.89, 0.0], [0.0, 4.56, 0.0], [1.92, 0.4, 1.19], [1.92, 7.52, 1.65], [1.92, 7.52, 30.9], [1.92, 0.4, 31.36], [0.0, 14.28, 0.0], [-1.92, 12.95, 0.0], [0.0, 8.79, 1.19], [0.0, 15.91, 1.65], [0.0, 15.91, 30.9], [0.0, 8.79, 31.36], [3.85, 14.28, 0.0], [1.92, 12.95, 0.0], [3.85, 8.79, 1.19], [3.85, 15.91, 1.65], [3.85, 15.91, 30.9], [3.85, 8.79, 31.36], [0.0, 3.56, 2.2], [1.92, 2.26, 2.59], [1.92, 6.58, 3.74], [0.0, 5.25, 3.89], [1.92, 1.35, 4.8], [0.0, 0.03, 5.18], [0.0, 4.37, 6.08], [1.92, 3.07, 6.43], [1.93, 7.52, 7.33], [0.0, 6.19, 7.6], [1.92, 2.19, 8.62], [0.0, 0.86, 8.91], [0.0, 5.3, 9.79], [1.93, 4.0, 10.15], [1.93, 8.35, 11.07], [0.0, 7.03, 11.39], [1.92, 3.13, 12.35], [0.0, 1.79, 12.51], [0.0, 6.08, 13.58], [1.93, 4.82, 14.06], [0.0, 0.87, 14.62], [0.0, 8.06, 14.8], [0.0, 2.49, 16.27], [1.91, 3.84, 16.27], [0.0, 8.06, 17.74], [0.0, 0.87, 17.93], [1.93, 4.82, 18.49], [0.0, 6.08, 18.97], [0.0, 1.79, 20.03], [1.92, 3.13, 20.2], [0.0, 7.03, 21.16], [1.93, 8.35, 21.48], [1.93, 4.0, 22.4], [0.0, 5.3, 22.76], [0.0, 0.86, 23.64], [1.92, 2.19, 23.92], [0.0, 6.19, 24.94], [1.93, 7.52, 25.21], [1.92, 3.07, 26.12], [0.0, 4.37, 26.46], [0.0, 0.03, 27.37], [1.92, 1.35, 27.74], [0.0, 5.25, 28.66], [1.92, 6.58, 28.8], [1.92, 2.26, 29.95], [0.0, 3.56, 30.35], [-1.92, 11.95, 2.2], [0.0, 10.65, 2.6], [0.0, 14.97, 3.74], [-1.92, 13.64, 3.9], [0.0, 9.74, 4.81], [-1.92, 8.42, 5.18], [-1.92, 12.77, 6.09], [0.0, 11.46, 6.43], [0.0, 15.91, 7.34], [-1.92, 14.58, 7.62], [0.0, 10.58, 8.63], [-1.93, 9.25, 8.91], [-1.92, 13.7, 9.82], [0.0, 12.39, 10.16], [0.0, 16.74, 11.07], [-1.92, 15.42, 11.44], [0.0, 11.52, 12.36], [-1.93, 10.19, 12.5], [-1.92, 14.51, 13.65], [0.0, 13.21, 14.06], [-1.98, 9.28, 14.62], [-1.91, 16.35, 15.08], [-1.92, 10.91, 16.27], [0.0, 12.24, 16.27], [-1.91, 16.35, 17.46], [-1.98, 9.28, 17.93], [0.0, 13.21, 18.49], [-1.92, 14.51, 18.89], [-1.93, 10.19, 20.04], [0.0, 11.52, 20.19], [-1.92, 15.42, 21.11], [0.0, 16.74, 21.48], [0.0, 12.39, 22.39], [-1.92, 13.7, 22.73], [-1.93, 9.25, 23.64], [0.0, 10.58, 23.92], [-1.92, 14.58, 24.93], [0.0, 15.91, 25.21], [0.0, 11.46, 26.12], [-1.92, 12.77, 26.46], [-1.92, 8.42, 27.37], [0.0, 9.74, 27.74], [-1.92, 13.64, 28.65], [0.0, 14.97, 28.8], [0.0, 10.65, 29.95], [-1.92, 11.95, 30.35], [1.92, 11.95, 2.2], [3.85, 10.65, 2.59], [3.85, 14.97, 3.74], [1.92, 13.64, 3.9], [3.85, 9.74, 4.8], [1.92, 8.42, 5.18], [1.92, 12.77, 6.09], [3.85, 11.46, 6.43], [3.85, 15.91, 7.33], [1.92, 14.58, 7.62], [3.85, 10.58, 8.62], [1.93, 9.25, 8.91], [1.92, 13.7, 9.82], [3.85, 12.39, 10.15], [3.84, 16.74, 11.07], [1.92, 15.42, 11.44], [3.86, 11.52, 12.35], [1.93, 10.19, 12.5], [1.92, 14.51, 13.65], [3.84, 13.21, 14.06], [1.98, 9.28, 14.62], [1.91, 16.35, 15.08], [1.92, 10.91, 16.27], [3.86, 12.23, 16.27], [1.91, 16.35, 17.46], [1.98, 9.28, 17.93], [3.84, 13.21, 18.49], [1.92, 14.51, 18.89], [1.93, 10.19, 20.04], [3.86, 11.52, 20.2], [1.92, 15.42, 21.11], [3.84, 16.74, 21.48], [3.85, 12.39, 22.4], [1.92, 13.7, 22.73], [1.93, 9.25, 23.64], [3.85, 10.58, 23.92], [1.92, 14.58, 24.93], [3.85, 15.91, 25.21], [3.85, 11.46, 26.12], [1.92, 12.77, 26.46], [1.92, 8.42, 27.37], [3.85, 9.74, 27.74], [1.92, 13.64, 28.65], [3.85, 14.97, 28.8], [3.85, 10.65, 29.96], [1.92, 11.95, 30.35], [0.0, 7.31, 16.27]], "top_of_the_easiest_route_A": [[1.92, 5.89, 0.0], [0.0, 4.56, 0.0], [1.92, 0.4, 1.19], [1.92, 7.52, 1.65], [1.92, 7.52, 30.9], [1.92, 0.4, 31.36], [0.0, 14.28, 0.0], [-1.92, 12.95, 0.0], [0.0, 8.79, 1.19], [0.0, 15.91, 1.65], [0.0, 15.91, 30.9], [0.0, 8.79, 31.36], [3.85, 14.28, 0.0], [1.92, 12.95, 0.0], [3.85, 8.79, 1.19], [3.85, 15.91, 1.65], [3.85, 15.91, 30.9], [3.85, 8.79, 31.36], [0.0, 3.56, 2.2], [1.92, 2.26, 2.6], [1.93, 6.58, 3.75], [0.0, 5.25, 3.9], [1.92, 1.35, 4.81], [0.0, 0.03, 5.18], [0.0, 4.38, 6.1], [1.93, 3.07, 6.44], [1.93, 7.52, 7.34], [0.0, 6.19, 7.62], [1.93, 2.19, 8.63], [0.0, 0.86, 8.92], [0.0, 5.32, 9.83], [1.92, 4.0, 10.17], [1.92, 8.35, 11.08], [0.0, 7.03, 11.45], [1.96, 3.15, 12.39], [0.01, 1.82, 12.49], [0.0, 6.13, 13.67], [1.93, 4.84, 14.09], [0.1, 0.88, 14.73], [0.0, 7.98, 15.1], [-0.04, 2.56, 16.32], [1.93, 3.85, 16.28], [-0.0, 7.99, 17.47], [0.01, 0.89, 17.93], [1.92, 4.83, 18.49], [-0.0, 6.13, 18.89], [0.01, 1.82, 20.04], [1.93, 3.15, 20.19], [-0.0, 7.04, 21.1], [1.92, 8.36, 21.47], [1.92, 4.01, 22.39], [-0.0, 5.32, 22.73], [-0.0, 0.87, 23.63], [1.92, 2.2, 23.92], [-0.0, 6.2, 24.92], [1.92, 7.53, 25.21], [1.92, 3.07, 26.12], [-0.0, 4.38, 26.45], [0.0, 0.04, 27.37], [1.92, 1.36, 27.74], [-0.0, 5.25, 28.65], [1.92, 6.59, 28.8], [1.92, 2.26, 29.95], [0.0, 3.56, 30.35], [-1.92, 11.95, 2.2], [0.0, 10.65, 2.6], [0.0, 14.98, 3.75], [-1.92, 13.64, 3.9], [0.0, 9.74, 4.81], [-1.92, 8.42, 5.18], [-1.92, 12.77, 6.1], [0.0, 11.46, 6.43], [0.0, 15.91, 7.35], [-1.93, 14.58, 7.63], [0.0, 10.58, 8.63], [-1.92, 9.25, 8.91], [-1.92, 13.7, 9.83], [0.0, 12.39, 10.16], [0.01, 16.73, 11.08], [-1.93, 15.42, 11.45], [0.0, 11.53, 12.36], [-1.91, 10.18, 12.52], [-1.91, 14.52, 13.66], [-0.0, 13.2, 14.07], [-1.91, 9.26, 14.62], [-1.95, 16.36, 15.12], [-1.94, 10.88, 16.28], [-0.01, 12.22, 16.28], [-1.92, 16.4, 17.5], [-1.92, 9.26, 17.93], [-0.0, 13.21, 18.48], [-1.92, 14.52, 18.89], [-1.93, 10.19, 20.03], [-0.0, 11.53, 20.19], [-1.93, 15.43, 21.1], [-0.0, 16.75, 21.47], [-0.0, 12.4, 22.39], [-1.92, 13.71, 22.72], [-1.93, 9.25, 23.63], [-0.0, 10.59, 23.92], [-1.92, 14.59, 24.92], [0.0, 15.92, 25.2], [-0.0, 11.46, 26.12], [-1.92, 12.77, 26.45], [-1.93, 8.43, 27.37], [-0.0, 9.74, 27.74], [-1.92, 13.64, 28.65], [0.0, 14.98, 28.8], [0.0, 10.65, 29.95], [-1.92, 11.95, 30.35], [1.92, 11.95, 2.2], [3.85, 10.65, 2.6], [3.85, 14.97, 3.75], [1.93, 13.64, 3.9], [3.85, 9.74, 4.81], [1.93, 8.42, 5.18], [1.93, 12.77, 6.09], [3.85, 11.46, 6.43], [3.85, 15.91, 7.34], [1.93, 14.58, 7.62], [3.85, 10.58, 8.63], [1.93, 9.25, 8.92], [1.92, 13.7, 9.82], [3.86, 12.4, 10.16], [3.86, 16.74, 11.07], [1.94, 15.42, 11.44], [3.84, 11.54, 12.36], [1.92, 10.18, 12.52], [1.92, 14.48, 13.64], [3.86, 13.22, 14.07], [1.92, 9.27, 14.62], [1.99, 16.3, 15.08], [1.91, 10.89, 16.28], [3.81, 12.25, 16.28], [1.93, 16.38, 17.47], [1.91, 9.27, 17.94], [3.84, 13.23, 18.49], [1.91, 14.52, 18.89], [1.92, 10.2, 20.04], [3.85, 11.53, 20.19], [1.92, 15.43, 21.1], [3.85, 16.74, 21.47], [3.85, 12.4, 22.39], [1.92, 13.71, 22.72], [1.92, 9.26, 23.63], [3.85, 10.59, 23.92], [1.92, 14.59, 24.92], [3.85, 15.92, 25.21], [3.85, 11.46, 26.12], [1.92, 12.77, 26.45], [1.92, 8.43, 27.37], [3.85, 9.75, 27.74], [1.92, 13.64, 28.65], [3.85, 14.98, 28.8], [3.85, 10.65, 29.95], [1.92, 11.95, 30.35], [-1.03, 0.71, 13.65]]}, "run_times": ["search for forms and paths on the learned potential PET-MAD (157 atoms): 3,719 s on 16 vCPUs (AMD EPYC).", "r²SCAN relaxations of forms, paths and saddles in the DFT code, 72 runs (157 to 217 atoms): 92 to 2,229 s each on 8 vCPUs (AMD EPYC, Intel Xeon).", "search for forms and paths on the learned potential PET-MAD, 10 runs (157 to 217 atoms): 1 to 1,088 s each on 8 vCPUs (AMD EPYC, Intel Xeon).", "r²SCAN single point, with a search for lower electronic states, in the DFT code, 15 runs (157 atoms): 13 to 20 s each on one H200.", "HSE06 stresses of the perfect crystal, for its lattice, in the DFT code (2 atoms): 7 s on 16 vCPUs (AMD EPYC).", "HSE06 single point, with a search for lower electronic states, in the DFT code, 7 runs (156 to 217 atoms): 26 to 42 s each on one H200.", "r²SCAN electronic permittivity of the perfect crystal (2 atoms): 3 s on 16 vCPUs (AMD EPYC).", "DD-PBE0 stresses of the perfect crystal, for its lattice, in the DFT code (2 atoms): 12 s on 16 vCPUs (AMD EPYC).", "DD-PBE0 single point, with a search for lower electronic states, in the DFT code, 8 runs (156 to 217 atoms): 28 to 49 s each on one H200.", "PBEsol stresses of the perfect crystal, for its lattice, in the DFT code (2 atoms): 3 s on 16 vCPUs (AMD EPYC).", "PBEsol single point, with a search for lower electronic states, in the DFT code, 4 runs (157 atoms): 300 to 408 s each on 8 vCPUs (AMD EPYC).", "r²SCAN single point, with a search for lower electronic states, in the DFT code, 3 runs (156 to 217 atoms): 178 to 413 s each on 16 vCPUs (AMD EPYC).", "PBEsol single point, with a search for lower electronic states, in the DFT code, in which at least one calculation stopped for want of memory: 250 s on 8 vCPUs (AMD EPYC).", "PBEsol single point, with a search for lower electronic states, in the DFT code, 4 runs (156 to 217 atoms): 12 to 17 s each on one H200.", "r²SCAN band edges of the perfect crystal (2 atoms): 3 s on 16 vCPUs (AMD EPYC).", "HSE06 band edges of the perfect crystal (2 atoms): 5 s on 16 vCPUs (AMD EPYC).", "DD-PBE0 band edges of the perfect crystal (2 atoms): 6 s on 16 vCPUs (AMD EPYC).", "PBEsol band edges of the perfect crystal (2 atoms): 3 s on 16 vCPUs (AMD EPYC).", "HSE06 single point, with a search for lower electronic states, in the DFT code (217 atoms): 42 s on one H100.", "r²SCAN single point, with a search for lower electronic states, in the DFT code (216 atoms): 17 s on one H100."]}